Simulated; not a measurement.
{"material": "P4₁32 Mo₃Al₂C(110) on F-43m GaAs(110)", "family": "metals on semiconductors and insulators", "design": {"substrate": "GaAs", "film": "Mo3Al2C", "fit": 1}, "method": "One abrupt interface between two stoichiometric slabs in vacuum, at 0 K, with the film strained to the substrate. Indices are on the axes of each space group's standard setting. Each crystal was relaxed beforehand in r²SCAN+rVV10 in VASP. The learned potential PET-MAD ranked its faces and endings, and with D3 chose the arrangement, and but for magnetic metals and some other magnets set the film's thinning and inner displacements and each slab's far face, which DFT holds as they are. r²SCAN+rVV10 in our DFT code (PAW, 480 eV, dipole correction) relaxed up to 6 Å on each side of the interface, and the same atoms of each slab alone, for up to three pairs of endings. The values are those of the pair with the highest work of separation less the cost of its two cuts, which is the potential's less what the bare slabs gain in DFT. Band edges are those of the unstrained bulk crystals in HSE06, plus any spin–orbit shift from r²SCAN in VASP, lined up by the atoms' potentials in each slab's middle, and followed to the interface along any field there.", "check_against_measurements": {"summary": "The barriers were compared with published measurements on 249 pairs, whatever face was measured and with a pair's two barriers related by its measured gap, and were 0.45 eV off for electrons and 0.53 for holes (root mean square), with the largest misses on wide gaps. Their differences between two substrates under one metal beat predicting none, though for electrons only narrowly without the gaps of over 5 eV, but those between two metals on one substrate didn't: they were 0.44 eV off against 0.38, though 70% of those measured at 0.2 eV or more had the right sign. The works were compared with those of 62 pairs, mostly from liquid drops on ceramics or glass and then raised by 28% (the median by which the solid metals' calculated surface energies exceed their liquids' measured surface tensions), and were 0.76 J/m² too high on average, most of all on nitrides, SiC and diamond, and their differences were worse than predicting none (1.04 against 0.54 J/m²). The dipole is unchecked. Where two metals' barriers were calculated to differ by 0.65 eV or more, the measured difference was typically a third of that, so a ranking of metals is the calculation's, and may not hold in real contacts. The 25 electron barriers that were calculated at 0.6 eV or less, with 1.5 eV or more for holes, were 0.5 eV too low on average. About a fifth of the library was added after this comparison: most of its magnets, ordered alloys and semimetals, every crystal of over 24 atoms, and those with Pr, Nd or a noble gas. Eleven electron barriers with those metals, seven of them Cr's, were then 0.77 eV off, or 0.43 without Cr on BN, which was 2.2 eV too low. Three more were stopped unfinished.", "properties": {"electron barrier": {"bar": "missed, with an error in a change of substrate of 0.63 eV, against a bar of 0.40 and 1.31 for predicting no change", "least_change_taken_as_resolved": "0.65 eV"}, "hole barrier": {"bar": "missed, with an error in a change of substrate of 0.80 eV, against a bar of 0.40 and 1.71 for predicting no change", "least_change_taken_as_resolved": "0.8 eV"}}, "failed": {"a barrier's change between two metals on one substrate": "an error of 0.44 eV, against a bar of 0.40 and 0.38 for predicting no change", "work of separation": "an error in a change of 1.04 J/m², against a bar of 0.45 and 0.54 for predicting no change"}}, "known_limit": "Against measurements of liquid metals on crystals with a gap, this method's works of separation did worse than predicting no change. They are those of ideal, clean faces, and can be many times the measured ones, above all on diamond, SiC and nitrides. Our DFT code often warns that a k-mesh, which is shifted off Γ, lacks the crystal's symmetry. For 107 bulk crystals with that warning, the HSE06 gaps were within 0.1 eV of VASP's. Its effect on the slabs is untested.", "warnings": ["Nothing tests how far the two crystals would react in time, or whether this interface could be grown. Other faces, endings or oxygen contents can give very different values."], "caution": "Some of these results are doubtful; see the notes after them.", "substrate": {"formula": "GaAs", "space_group": "F-43m", "lattice_lengths_A": [5.65, 5.65, 5.65], "face": "(110)", "cells_in_the_ending": 1, "outer_planes_before_relaxing": "GaAs, GaAs at 2.0 Å", "on_the_relaxed_bare_face": "each element's outermost atom lies at a depth of 0.0 Å for As and 0.7 Å for Ga", "hse06_gap_eV": 1.31, "r2scan_rvv10_gap_without_spin_orbit_coupling_eV": 1.02, "spin_orbit_coupling_included": true, "bare_ionisation_energy_eV": 5.18, "bare_electron_affinity_eV": 3.87}, "film": {"formula": "Mo3Al2C", "space_group": "P4_132", "lattice_lengths_A": [6.846, 6.846, 6.846], "face": "(110)", "cells_in_the_ending": 1, "outer_planes_before_relaxing": "Mo₂Al₂, Mo₂Al₂ at 1.0 Å, Al₂C at 1.8 Å, Mo₂ at 2.1 Å", "on_the_relaxed_bare_face": "each element's outermost atom lies at a depth of 0.0 Å for Al, 0.3 Å for Mo and 1.9 Å for C", "note": "The lattice lengths are the unstrained crystal's, and the bare levels the strained film's.", "bare_work_function_eV": 4.23}, "fit": "1 cell of Mo₃Al₂C(110) on 3 of GaAs(110), with [001] along [1-1-2], in 67.7 Å² and 144 atoms; the film is strained by +1.1% and +1.1% in the plane and −0.6% along its normal", "values": {"electron_barrier_eV": 0.6, "hole_barrier_eV": 0.7, "work_of_separation_J_per_m2": 2.16, "shortest_distance_across_A": 2.47, "interface_dipole_eV": -0.25}, "standard_errors": {}, "definitions": {"electron_barrier_eV": "The substrate's conduction edge less the Fermi level.", "hole_barrier_eV": "The Fermi level less the substrate's valence edge.", "work_of_separation_J_per_m2": "The energy to part the interface into two relaxed slabs, with the film still strained.", "shortest_distance_across_A": "The shortest distance between an atom of the substrate and one of the film.", "interface_dipole_eV": "How far joining raises the film's levels against the substrate's, from where a common vacuum level puts them."}, "search": ["the learned potential PET-MAD, with D3's dispersion, relaxed 48 placings of 3 pairs of endings, and has a work of separation of 2.13 J/m² for this one", "GaAs ends, before relaxing and in one cell of its face, in GaAs, GaAs at 2.0 Å", "Mo₃Al₂C ends, before relaxing and in one cell of its face, in Mo₂Al₂, Mo₂Al₂ at 1.0 Å, Al₂C at 1.8 Å, Mo₂ at 2.1 Å", "Mo₃Al₂C is chiral, and the search may have laid it in either hand"], "other_endings": ["in the same DFT with Mo₃Al₂C ending in Mo₂Al₂, Al₂C at 0.8 Å, Mo₂ at 1.2 Å, Mo at 1.6 Å, which ranks 0.22 J/m² behind: electron barrier 0.61 eV, hole barrier 0.69 eV, dipole −0.07 eV and work of separation 1.79 J/m², with a bare work function of 4.42 eV for Mo₃Al₂C and C–Ga nearest across (its joined cell's furthest atom, of As, moved 1.75 Å; less sure, for a rearranged joined cell)", "in the same DFT with Mo₃Al₂C ending in Al₂C, Mo₂ at 0.4 Å, Mo at 0.7 Å, Mo₂C₂ at 1.2 Å, which ranks 0.46 J/m² behind: electron barrier 0.77 eV, hole barrier 0.54 eV, dipole −0.17 eV and work of separation 1.74 J/m², with a bare work function of 4.47 eV for Mo₃Al₂C and C–Ga nearest across (its joined cell's furthest atom, of Ga, moved 1.08 Å)"], "bonding": "shortest distance across 2.47 Å (Al–As, the film's atom first); contacts within 1.17 times their covalent radii and 0.7 Å of both atoms' shortest: Al–As 7.4 per nm² at 2.47–2.67 Å, Mo–Ga 11.8 per nm² at 2.52–2.77 Å, Al–Ga 7.4 per nm² at 2.52–2.77 Å, Mo–As 8.9 per nm² at 2.61–3.08 Å", "structure": {"cell_A": [[3.995, 5.65, 0.0], [-7.99, 5.65, 0.0], [0.0, 0.0, 50.4]], "symbols": "Ga As Ga As Ga As Ga As Ga As Ga As Ga As Ga As Ga As Ga As Ga As Ga As Ga As Ga As Ga As Ga As Ga As Ga As Ga As Ga As Ga As Ga As Ga As Ga As Ga As Ga As Ga As Ga As Ga As Ga As Ga As Ga As Ga As Ga As Ga As Ga As Al Al C Mo Mo Mo Mo Mo C C Mo Mo Mo Al Al C Al Al Mo Mo Mo Mo Al Al Al Al C Mo Mo Mo Mo Mo C C Mo Mo Mo Al Al C Al Al Mo Mo Mo Mo Al Al Al Al C Mo Mo Mo Mo Mo C C Mo Mo Mo Al Al C Al Al Mo Mo Mo Mo Al Al", "substrate_atoms": 72, "positions_from_the_learned_potential_A": [[-2.0, 8.07, 7.37], [-4.0, 6.88, 6.7], [-4.0, 5.66, 8.85], [-6.0, 4.25, 8.95], [-2.0, 8.46, 10.95], [-4.0, 7.04, 10.92], [-3.99, 5.65, 12.93], [-5.99, 4.24, 12.93], [-2.0, 8.47, 14.93], [-3.99, 7.06, 14.93], [-3.99, 5.65, 16.93], [-5.99, 4.24, 16.93], [-2.0, 8.47, 18.93], [-3.99, 7.06, 18.93], [-3.99, 5.65, 20.92], [-5.99, 4.24, 20.92], [-2.0, 8.47, 22.92], [-3.99, 7.06, 22.92], [-3.98, 5.7, 25.0], [-5.99, 4.3, 24.89], [-2.05, 8.6, 26.88], [-4.01, 7.1, 27.11], [-2.73, 6.46, 29.23], [-2.04, 9.65, 29.12], [-6.0, 8.07, 7.37], [-0.01, 1.23, 6.7], [-0.0, 0.01, 8.85], [1.99, 4.25, 8.95], [-5.99, 8.46, 10.95], [-0.0, 1.39, 10.92], [-7.99, 5.65, 12.93], [2.0, 4.24, 12.93], [2.0, 2.82, 14.93], [0.0, 1.41, 14.93], [0.0, 0.0, 16.93], [2.0, 4.24, 16.93], [2.0, 2.82, 18.93], [0.0, 1.41, 18.93], [-7.99, 5.65, 20.92], [2.0, 4.24, 20.92], [2.0, 2.82, 22.92], [0.0, 1.41, 22.92], [-4.0, 11.28, 24.93], [1.99, 4.19, 24.94], [1.9, 2.75, 26.93], [-0.02, 1.14, 27.14], [0.74, 2.24, 29.58], [1.8, 4.47, 28.8], [-2.0, 2.42, 7.37], [-0.01, 6.88, 6.7], [-0.0, 5.66, 8.85], [-2.0, 4.25, 8.95], [-2.0, 2.81, 10.95], [-0.0, 7.04, 10.92], [0.0, 5.65, 12.93], [-2.0, 4.24, 12.93], [-2.0, 2.82, 14.93], [0.0, 7.06, 14.93], [0.0, 5.65, 16.93], [-2.0, 4.24, 16.93], [-2.0, 2.82, 18.93], [0.0, 7.06, 18.93], [0.0, 5.65, 20.92], [-2.0, 4.24, 20.92], [-2.0, 2.82, 22.92], [0.0, 7.06, 22.92], [0.01, 5.61, 24.85], [-1.98, 4.25, 24.87], [-1.89, 2.66, 26.69], [-0.04, 7.18, 26.68], [0.09, 6.26, 28.87], [-1.76, 4.16, 28.6], [2.28, 6.45, 43.69], [-3.38, 5.31, 43.7], [-4.56, 8.7, 43.64], [1.48, 3.86, 43.08], [-2.59, 7.9, 43.08], [-0.55, 5.89, 42.84], [-4.01, 10.29, 42.48], [-5.09, 7.11, 42.47], [-0.55, 3.68, 42.65], [-0.57, 8.09, 42.65], [-2.56, 3.05, 42.19], [-5.21, 4.25, 41.7], [0.1, 1.86, 41.69], [-2.88, 5.87, 41.3], [1.76, 5.89, 41.3], [-6.55, 5.88, 41.51], [-3.33, 8.32, 40.62], [2.21, 3.44, 40.62], [-0.56, 7.33, 40.54], [-0.57, 4.43, 40.53], [-5.23, 6.4, 39.79], [-3.88, 11.01, 39.79], [-3.33, 4.06, 39.61], [-1.79, 2.05, 39.6], [-1.76, 9.37, 38.95], [0.64, 2.4, 38.94], [-0.56, 5.88, 38.95], [-2.56, 6.64, 38.58], [1.44, 5.12, 38.58], [-4.55, 8.71, 38.22], [0.05, 7.57, 37.76], [-1.17, 4.19, 37.75], [-4.56, 6.59, 37.76], [3.44, 5.18, 37.75], [-6.55, 5.87, 37.29], [-1.18, 1.43, 36.93], [-3.94, 4.69, 36.93], [1.14, 3.06, 36.55], [-2.25, 8.7, 36.55], [-2.56, 3.06, 36.56], [0.67, 5.5, 35.91], [-1.79, 6.26, 35.9], [-4.56, 10.17, 35.72], [-4.56, 7.24, 35.72], [-1.17, 3.54, 35.0], [0.07, 8.19, 35.0], [0.65, 1.26, 34.81], [-5.79, 4.87, 34.86], [2.21, 6.52, 34.15], [-3.33, 5.24, 34.21], [-4.54, 8.69, 34.11], [1.45, 3.8, 33.79], [-2.56, 7.96, 33.76], [-0.62, 5.81, 33.4], [-3.88, 10.41, 32.96], [-5.23, 6.97, 32.98], [-0.51, 3.72, 32.92], [-0.49, 7.92, 32.97], [-2.52, 3.16, 32.54], [-5.08, 4.24, 32.45], [0.03, 1.78, 32.17], [-2.87, 5.88, 31.8], [1.7, 5.91, 31.75], [-6.6, 5.65, 31.63], [-3.3, 8.42, 31.04], [2.29, 3.45, 31.17], [-0.79, 7.46, 30.95], [-0.3, 4.37, 30.91], [-5.24, 6.37, 30.33], [3.88, 5.55, 30.01], [-3.74, 4.07, 30.09], [-1.87, 2.15, 30.12]], "relaxed_positions_A": [[-2.0, 8.07, 7.37], [-4.0, 6.88, 6.7], [-4.0, 5.66, 8.85], [-6.0, 4.25, 8.95], [-2.0, 8.46, 10.95], [-4.0, 7.04, 10.92], [-3.99, 5.65, 12.93], [-5.99, 4.24, 12.93], [-2.0, 8.47, 14.93], [-3.99, 7.06, 14.93], [-3.99, 5.65, 16.93], [-5.99, 4.24, 16.93], [-2.0, 8.47, 18.93], [-3.99, 7.06, 18.93], [-3.99, 5.65, 20.92], [-5.99, 4.24, 20.92], [-2.0, 8.47, 22.92], [-3.99, 7.06, 22.92], [-3.98, 5.71, 25.03], [-5.99, 4.3, 24.87], [-2.05, 8.6, 26.86], [-4.02, 7.1, 27.15], [-2.69, 6.48, 29.29], [-2.07, 9.83, 29.03], [-6.0, 8.07, 7.37], [-0.01, 1.23, 6.7], [-0.0, 0.01, 8.85], [1.99, 4.25, 8.95], [-5.99, 8.46, 10.95], [-0.0, 1.39, 10.92], [-7.99, 5.65, 12.93], [2.0, 4.24, 12.93], [2.0, 2.82, 14.93], [0.0, 1.41, 14.93], [0.0, 0.0, 16.93], [2.0, 4.24, 16.93], [2.0, 2.82, 18.93], [0.0, 1.41, 18.93], [-7.99, 5.65, 20.92], [2.0, 4.24, 20.92], [2.0, 2.82, 22.92], [0.0, 1.41, 22.92], [-4.01, 11.3, 24.94], [1.99, 4.2, 24.93], [1.89, 2.79, 26.96], [0.01, 1.15, 27.13], [0.69, 2.33, 29.63], [1.83, 4.5, 28.84], [-2.0, 2.42, 7.37], [-0.01, 6.88, 6.7], [-0.0, 5.66, 8.85], [-2.0, 4.25, 8.95], [-2.0, 2.81, 10.95], [-0.0, 7.04, 10.92], [0.0, 5.65, 12.93], [-2.0, 4.24, 12.93], [-2.0, 2.82, 14.93], [0.0, 7.06, 14.93], [0.0, 5.65, 16.93], [-2.0, 4.24, 16.93], [-2.0, 2.82, 18.93], [0.0, 7.06, 18.93], [0.0, 5.65, 20.92], [-2.0, 4.24, 20.92], [-2.0, 2.82, 22.92], [0.0, 7.06, 22.92], [0.01, 5.61, 24.85], [-1.99, 4.25, 24.87], [-1.86, 2.65, 26.68], [-0.04, 7.18, 26.67], [0.01, 6.21, 28.84], [-1.79, 4.18, 28.59], [2.3, 6.44, 43.7], [-3.35, 5.31, 43.71], [-4.53, 8.7, 43.65], [1.5, 3.85, 43.09], [-2.57, 7.9, 43.09], [-0.53, 5.88, 42.85], [-3.99, 10.29, 42.49], [-5.07, 7.11, 42.48], [-0.53, 3.67, 42.66], [-0.55, 8.08, 42.66], [-2.53, 3.04, 42.2], [-5.19, 4.25, 41.71], [0.12, 1.85, 41.7], [-2.85, 5.86, 41.31], [1.78, 5.89, 41.31], [-6.53, 5.87, 41.52], [-3.31, 8.31, 40.63], [2.23, 3.44, 40.63], [-0.53, 7.33, 40.55], [-0.55, 4.42, 40.54], [-5.21, 6.4, 39.8], [-3.86, 11.01, 39.8], [-3.3, 4.06, 39.62], [-1.76, 2.04, 39.61], [-1.74, 9.36, 38.95], [0.67, 2.39, 38.95], [-0.54, 5.87, 38.96], [-2.53, 6.64, 38.59], [1.46, 5.11, 38.59], [-4.53, 8.71, 38.23], [0.07, 7.56, 37.77], [-1.14, 4.19, 37.76], [-4.54, 6.59, 37.77], [3.46, 5.17, 37.76], [-6.53, 5.87, 37.3], [-1.15, 1.43, 36.94], [-3.92, 4.68, 36.94], [1.16, 3.06, 36.56], [-2.23, 8.69, 36.56], [-2.54, 3.05, 36.57], [0.69, 5.49, 35.92], [-1.77, 6.25, 35.91], [-4.53, 10.17, 35.73], [-4.53, 7.23, 35.73], [-1.15, 3.53, 34.99], [0.1, 8.18, 35.0], [0.68, 1.25, 34.83], [-5.77, 4.86, 34.87], [2.23, 6.52, 34.18], [-3.32, 5.23, 34.22], [-4.53, 8.67, 34.09], [1.49, 3.81, 33.8], [-2.56, 7.93, 33.75], [-0.62, 5.82, 33.43], [-3.87, 10.42, 32.92], [-5.21, 6.93, 32.96], [-0.48, 3.74, 32.91], [-0.47, 7.94, 32.98], [-2.51, 3.17, 32.5], [-5.09, 4.26, 32.43], [0.06, 1.81, 32.22], [-2.88, 5.88, 31.82], [1.74, 5.91, 31.77], [-6.59, 5.73, 31.6], [-3.22, 8.45, 31.01], [2.32, 3.43, 31.21], [-0.7, 7.37, 30.98], [-0.38, 4.41, 30.91], [-5.21, 6.39, 30.25], [3.9, 5.61, 29.97], [-3.77, 4.06, 30.06], [-1.9, 2.11, 30.09]], "largest_force_eV_per_A": 0.069}, "notes_on_the_results": {"warnings": ["The joined cell has rearranged, moving an atom of Ga in GaAs by 2.5 Å, and another search could end elsewhere.", "The crystals have begun to react or mix, and the values include that. These atoms have lost at least half of their shortest bonds to their own crystal, and are bonded to the other: 1 As of GaAs (from Ga to Al)."]}, "run_times": ["structure search with the learned potential PET-MAD and D3 (144 atoms): 245 s on 16 vCPUs (Intel Xeon).", "r²SCAN+rVV10 potentials and edges of a bulk crystal in our DFT code (2 atoms): 9 s on 16 vCPUs (Intel Xeon).", "HSE06 band edges of a bulk crystal in our DFT code (2 atoms): 11 s on 16 vCPUs (Intel Xeon).", "r²SCAN+rVV10 relaxation of a slab in our DFT code, 7 runs (72 to 144 atoms): 55 to 555 s each on 16 vCPUs (AMD EPYC, Intel Xeon).", "r²SCAN+rVV10 single point of a slab in our DFT code, 3 runs (144 atoms): 345 to 452 s each on 60 vCPUs (AMD EPYC, Intel Xeon).", "r²SCAN+rVV10 single point of a slab in our DFT code, 4 runs (72 atoms): 111 to 145 s each on 16 vCPUs (AMD EPYC, Intel Xeon)."]}